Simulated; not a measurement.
{"formula": "Tl2Se3O7", "space_group": "P-1", "property": "orbital make-up of the electronic states", "method": {"name": "r²SCAN, with Löwdin's projections of the states", "program": "our DFT code", "known_error": "In our tests on 61 crystals, our DFT code and VASP agreed within 0.05 eV on a centre and 1 point on a share nine times in ten, but another choice of orbitals often changes a share by 10 to 60% of itself, and typically moves a centre by 0.1 eV, or by 0.3 for an early metal's d and 0.7 for a metal's p."}, "notes": ["Our DFT code projects the states on free atoms' orbitals, made orthogonal by Löwdin's method, and our own script averages over energy, so counts and shares are approximate.", "A shell's centre is the mean energy of the middle 80% of its filled states, over all its element's atoms, and its marks are the means around their 10% and 90% points. Its count includes its share of the bonds, so a formally empty shell has one too.", "What a shell has below the lowest energy that is counted, as in the 2s bands of N, O and F, is left out, so its count can be short.", "Energies are from the valence-band top, and states are counted down to −12 eV, or −17 for Tl 6s. A shell may have gaps between its marks, so its centre is a mean and needn't be a level. Weight in a distant band can pull a mark far out, and the centre too.", "The shares of the highest filled and the lowest empty state are means over any states that are degenerate with them. Those within 0.3 eV can differ, since a flatter band nearby can outweigh that state.", "The rest of the states lies in shells that aren't named, such as most elements' outer s, or in no orbital, as between the atoms.", "These states are calculated without spin–orbit coupling, which would split Se 4p and Tl 6p.", "The remaining notes are on the crystal's structure and ground state.", "The gap in r²SCAN is typically 20 to 30% too narrow, by our tests."], "caution": "The crystal's structure or ground state is in some doubt; see the notes after the results.", "structure": {"cell": {"a": 6.816, "b": 7.601, "c": 11.074, "alpha": 65.11, "beta": 65.57, "gamma": 65.36}, "sites": [["Tl", "2i", 0.0643, 0.388, 0.3274], ["Tl", "2i", 0.3415, 0.3669, 0.928], ["Se", "2i", 0.1392, 0.891, 0.2539], ["Se", "2i", 0.3337, 0.9404, 0.8197], ["Se", "2i", 0.474, 0.2683, 0.5273], ["O", "2i", 0.1064, 0.8968, 0.8073], ["O", "2i", 0.1763, 0.7165, 0.1867], ["O", "2i", 0.2084, 0.3504, 0.5238], ["O", "2i", 0.3325, 1.0048, 0.1407], ["O", "2i", 0.4891, -0.004, 0.6397], ["O", "2i", 0.4672, 0.3589, 0.6425], ["O", "2i", 0.5221, 0.2985, 0.1293]], "relaxed_in": "r²SCAN", "starting_structure": "a guess, made by putting other elements into another crystal's structure, and relaxing or resizing it with learned potentials"}, "values": {"filled_shells": {"Tl 6s": {"electrons_per_atom": 1.9, "centre_eV": -2.46, "lower_mark_eV": -5.1, "upper_mark_eV": -0.2}, "Tl 6p": {"electrons_per_atom": 0.6, "centre_eV": -2.56, "lower_mark_eV": -5.8, "upper_mark_eV": -0.4}, "Se 4p": {"electrons_per_atom": 2.1, "centre_eV": -4.83, "lower_mark_eV": -7.2, "upper_mark_eV": -1.6}, "O 2p": {"electrons_per_atom": 4.7, "centre_eV": -2.66, "lower_mark_eV": -6.1, "upper_mark_eV": -0.7}}, "shares_within_0.3_eV_of_the_valence_band_top_percent": {"O 2p": 57, "Tl 6s": 28, "Tl 6p": 5, "Se 4p": 4, "the rest": 6}, "shares_within_0.3_eV_of_the_conduction_band_bottom_percent": {"Se 4p": 46, "O 2p": 21, "Tl 6p": 18, "Tl 6s": 1, "the rest": 15}, "shares_of_the_highest_filled_state_percent": {"O 2p": 55, "Tl 6s": 28, "Tl 6p": 6, "Se 4p": 4, "the rest": 7}, "shares_of_the_lowest_empty_state_percent": {"Tl 6p": 38, "Se 4p": 30, "O 2p": 15, "Tl 6s": 2, "the rest": 15}}, "ground_state": {"method": "r²SCAN", "program": "our DFT code", "energy_above_hull_meV_per_atom": 0, "magnetic_order": "none"}, "notes_on_the_results": {"notes": ["The remaining notes are on the crystal's structure and ground state.", "The crystal's relaxation moved far from the starting structure."]}, "run_times": {"this_property": ["Our DFT code, r²SCAN single point with density of states (24 atoms, 60 k-points, 540-point k-mesh for the density of states): 1.8 min on 16 vCPUs (Intel Xeon)."]}}